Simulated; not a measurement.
{"material": "R-3m Ba₃P₂O₈(01-15) on Cm AlGa₃N₄(010) [wurtzite (11-20)]", "family": "junctions of semiconductors and insulators", "design": {"substrate": "AlGa3N4", "film": "Ba3P2O8", "fit": 1}, "method": "One abrupt interface between two stoichiometric slabs in vacuum, at 0 K, with the film strained to the substrate. Indices are on the axes of each space group's standard setting. Each crystal was relaxed beforehand in r²SCAN+rVV10 in VASP. The learned potential PET-MAD ranked its faces and endings, and with D3 chose the arrangement, and but for magnetic metals and some other magnets set the film's thinning and inner displacements and each slab's far face, which DFT holds as they are. r²SCAN+rVV10 in our DFT code (PAW, 480 eV, dipole correction) relaxed up to 6 Å on each side of the interface, and the same atoms of each slab alone, for up to three pairs of endings. The values are those of the pair with the highest work of separation less the cost of its two cuts, which is the potential's less what the bare slabs gain in DFT. Band edges are those of the unstrained bulk crystals in HSE06, plus any spin–orbit shift from r²SCAN in VASP, lined up by the atoms' potentials in each slab's middle, and followed to the interface along any field there.", "check_against_measurements": {"summary": "The valence offsets were compared with published measurements on 103 pairs, whatever face was measured, and the conduction offsets on 40, many of them derived from measured gaps. They were 0.91 and 0.93 eV off (root mean square). Half of the valence offsets were within 0.38 eV, but 19 missed by over 1 eV, and the worst by 3.9 eV. Sorted afterwards, those with a face that is said to be made neutral by a partly filled plane, or with a warning of a field, did no better than predicting no change, and those with a gap of over 6 eV were about 1.2 eV off. The work and the dipole are unchecked. About a fifth of the library was added after this comparison: most of its magnets, ordered alloys and semimetals, every crystal of over 24 atoms, and those with Pr, Nd or a noble gas.", "properties": {"valence offset": {"bar": "missed, with a mean error in a change of 0.92 eV, against a bar of 0.35 and 1.76 for predicting no change", "least_change_taken_as_resolved": "0.95 eV"}, "conduction offset": {"bar": "missed, with a mean error in a change of 0.70 eV, against a bar of 0.35 and 1.42 for predicting no change", "least_change_taken_as_resolved": "0.95 eV"}}}, "known_limit": "Our DFT code often warns that a k-mesh, which is shifted off Γ, lacks the crystal's symmetry. For 107 bulk crystals with that warning, the HSE06 gaps were within 0.1 eV of VASP's. Its effect on the slabs is untested.", "warnings": ["AlGa₃N₄ is a small ordered cell, which stands for a crystal whose mixed atoms are usually disordered. Its gap and band edges may differ from a random one's by a few tenths of an eV.", "Nothing tests how far the two crystals would react in time, or whether this interface could be grown. Other faces, endings or oxygen contents can give very different values."], "caution": "Some of these results are doubtful; see the notes after them.", "substrate": {"formula": "AlGa3N4", "space_group": "Cm", "lattice_lengths_A": [11.642, 3.161, 5.475], "face": "(010)", "cells_in_the_ending": 1, "outer_planes_before_relaxing": "AlGa₃N₄, AlGa₃N₄ at 1.6 Å", "on_the_relaxed_bare_face": "each element's outermost atom lies at a depth of 0.0 Å for N, 0.2 Å for Ga and 0.3 Å for Al", "hse06_gap_eV": 3.73, "r2scan_rvv10_gap_without_spin_orbit_coupling_eV": 2.87, "spin_orbit_coupling_included": true, "bare_ionisation_energy_eV": 6.68, "bare_electron_affinity_eV": 2.95}, "film": {"formula": "Ba3P2O8", "space_group": "R-3m", "lattice_lengths_A": [5.575, 5.575, 20.902], "face": "(01-15)", "cells_in_the_ending": 1, "outer_planes_before_relaxing": "O₃, O at 0.6 Å, Ba₃P₂ at 1.0 Å, O at 1.5 Å", "on_the_relaxed_bare_face": "each element's outermost atom lies at a depth of 0.0 Å for O, 0.9 Å for P and 0.9 Å for Ba", "note": "The lattice lengths are the unstrained crystal's, and the bare levels the strained film's.", "hse06_gap_eV": 7.06, "r2scan_rvv10_gap_without_spin_orbit_coupling_eV": 5.98, "spin_orbit_coupling_included": true, "bare_ionisation_energy_eV": 7.52, "bare_electron_affinity_eV": 0.46}, "fit": "2 cells of Ba₃P₂O₈(01-15) on 2 of AlGa₃N₄(010), with [2-1-10] along [001], in 112.5 Å² and 348 atoms; the film is strained by −1.8% and −3.5% in the plane and +2.3% along its normal", "values": {"valence_offset_eV": -2.06, "conduction_offset_eV": 1.27, "work_of_separation_J_per_m2": 0.95, "shortest_distance_across_A": 1.82, "interface_dipole_eV": -1.22, "alignment": "straddling (type I), with the lower conduction edge in AlGa₃N₄ and the higher valence edge in AlGa₃N₄"}, "standard_errors": {}, "definitions": {"valence_offset_eV": "The film's valence edge less the substrate's.", "conduction_offset_eV": "The film's conduction edge less the substrate's.", "work_of_separation_J_per_m2": "The energy to part the interface into two relaxed slabs, with the film still strained.", "shortest_distance_across_A": "The shortest distance between an atom of the substrate and one of the film.", "interface_dipole_eV": "How far joining raises the film's levels against the substrate's, from where a common vacuum level puts them."}, "search": ["the learned potential PET-MAD, with D3's dispersion, relaxed 32 placings, and has a work of separation of 0.97 J/m² for this one", "AlGa₃N₄ ends, before relaxing and in one cell of its face, in AlGa₃N₄, AlGa₃N₄ at 1.6 Å", "Ba₃P₂O₈ ends, before relaxing and in one cell of its face, in O₃, O at 0.6 Å, Ba₃P₂ at 1.0 Å, O at 1.5 Å", "AlGa₃N₄'s indices are on its ordered cell's axes, and its (010) is the (11-20) face of its parent wurtzite"], "other_endings": [], "bonding": "shortest distance across 1.82 Å (O–Al, the film's atom first); contacts within 1.17 times their covalent radii and 0.7 Å of both atoms' shortest: O–Al 1.8 per nm² at 1.82–1.88 Å, O–Ga 2.7 per nm² at 2.07–2.10 Å, Ba–N 5.3 per nm² at 2.83–3.20 Å, Ba–Ga 1.8 per nm² at 3.19–3.25 Å", "structure": {"cell_A": [[5.475, 0.0, 0.0], [0.002, 20.548, 0.0], [0.0, 0.0, 51.2]], "symbols": "Ga Ga Ga Al N N N N Ga Ga Ga Al N N N N Ga Ga Ga Al N N N N Ga Ga Ga Al N N N N Ga Ga Ga Al N N N N Ga Ga Ga Al N N N N Ga Ga Ga Al N N N N Ga Ga Ga Al N N N N Ga Ga Ga Al N N N N Ga Ga Ga Al N N N N Ga Ga Ga Al N N N N Ga Ga Ga Al N N N N Ga Ga Ga Al N N N N Ga Ga Ga Al N N N N Ga Ga Ga Al N N N N Ga Ga Ga Al N N N N Ga Ga Ga Al N N N N Ga Ga Ga Al N N N N Ga Ga Ga Al N N N N Ga Ga Ga Al N N N N Ga Ga Ga Al N N N N Ga Ga Ga Al N N N N Ga Ga Ga Al N N N N Ga Ga Ga Al N N N N O O O O Ba P Ba P Ba O O O O O O O O Ba P Ba P Ba O O O O O O O O Ba P Ba P Ba O O O O O O O O Ba P Ba P Ba O O O O O O O O Ba P Ba P Ba O O O O O O O O Ba P Ba P Ba O O O O O O O O Ba P Ba P Ba O O O O O O O O Ba P Ba P Ba O O O O O O O O Ba P Ba P Ba O O O O O O O O Ba P Ba P Ba O O O O O O O O Ba P Ba P Ba O O O O O O O O Ba P Ba P Ba O O O O", "substrate_atoms": 192, "positions_from_the_learned_potential_A": [[2.54, 5.03, 7.08], [1.08, 2.45, 7.1], [2.56, 20.45, 7.09], [1.09, 7.61, 7.12], [2.76, 3.22, 6.94], [0.88, 0.65, 6.83], [2.71, 8.36, 6.89], [0.9, 5.85, 6.88], [5.45, 10.28, 8.4], [3.67, 7.72, 8.41], [5.46, 5.15, 8.4], [3.66, 2.59, 8.44], [0.04, 8.32, 8.47], [3.65, 5.78, 8.45], [5.44, 3.2, 8.45], [3.65, 0.69, 8.44], [2.73, 5.14, 10.05], [0.92, 2.58, 10.06], [2.74, 0.01, 10.06], [0.92, 7.72, 10.06], [2.78, 3.17, 10.04], [0.9, 0.63, 10.02], [2.71, 8.34, 10.04], [0.91, 5.81, 10.03], [5.48, 10.27, 11.62], [3.65, 7.72, 11.62], [0.01, 5.16, 11.62], [3.65, 2.59, 11.62], [0.04, 8.31, 11.62], [3.65, 5.77, 11.62], [5.44, 3.21, 11.62], [3.66, 0.69, 11.62], [2.74, 5.14, 13.2], [0.91, 2.58, 13.2], [2.75, 0.02, 13.2], [0.92, 7.72, 13.2], [2.78, 3.17, 13.2], [0.91, 0.64, 13.2], [2.7, 8.34, 13.2], [0.92, 5.83, 13.2], [5.48, 10.27, 14.78], [3.65, 7.72, 14.78], [0.01, 5.16, 14.78], [3.65, 2.59, 14.78], [0.04, 8.31, 14.78], [3.65, 5.77, 14.78], [5.44, 3.21, 14.78], [3.66, 0.69, 14.78], [2.74, 5.14, 16.36], [0.91, 2.58, 16.36], [2.75, 0.02, 16.36], [0.92, 7.72, 16.36], [2.78, 3.17, 16.36], [0.91, 0.64, 16.36], [2.7, 8.34, 16.36], [0.92, 5.83, 16.36], [5.48, 10.27, 17.94], [3.65, 7.72, 17.94], [0.01, 5.16, 17.94], [3.65, 2.59, 17.94], [0.04, 8.31, 17.94], [3.65, 5.77, 17.94], [5.44, 3.21, 17.94], [3.66, 0.69, 17.94], [2.73, 5.14, 19.52], [0.93, 2.58, 19.52], [2.76, 0.01, 19.52], [0.91, 7.74, 19.5], [2.79, 3.18, 19.53], [0.93, 0.64, 19.5], [2.69, 8.35, 19.5], [0.92, 5.83, 19.5], [0.0, 10.3, 21.11], [3.63, 7.75, 21.08], [5.44, 5.14, 21.01], [3.68, 2.58, 21.11], [5.48, 8.33, 21.03], [3.61, 5.78, 21.11], [5.47, 3.19, 21.1], [3.68, 0.69, 21.08], [2.63, 5.14, 22.69], [0.99, 2.63, 22.73], [2.78, 0.04, 22.71], [0.84, 7.72, 22.61], [2.85, 3.2, 22.72], [0.96, 0.68, 22.69], [2.6, 8.36, 22.62], [0.85, 5.83, 22.6], [5.41, 10.05, 24.13], [3.57, 7.72, 24.11], [5.1, 5.15, 23.88], [3.9, 2.54, 24.19], [5.36, 8.19, 24.07], [3.42, 5.82, 24.34], [0.09, 3.38, 24.25], [3.74, 0.73, 24.19], [2.54, 15.3, 7.08], [1.08, 12.72, 7.1], [2.56, 10.17, 7.09], [1.09, 17.89, 7.12], [2.76, 13.49, 6.94], [0.88, 10.92, 6.83], [2.71, 18.64, 6.89], [0.9, 16.13, 6.88], [5.45, 0.0, 8.4], [3.67, 17.99, 8.41], [5.46, 15.43, 8.4], [3.67, 12.86, 8.44], [0.04, 18.6, 8.47], [3.65, 16.06, 8.45], [5.44, 13.48, 8.45], [3.65, 10.96, 8.44], [2.73, 15.41, 10.05], [0.92, 12.86, 10.06], [2.74, 10.29, 10.06], [0.92, 17.99, 10.06], [2.78, 13.45, 10.04], [0.9, 10.91, 10.02], [2.71, 18.61, 10.04], [0.91, 16.09, 10.03], [5.48, 20.55, 11.62], [3.65, 17.99, 11.62], [0.01, 15.43, 11.62], [3.65, 12.86, 11.62], [0.04, 18.59, 11.62], [3.65, 16.05, 11.62], [5.44, 13.48, 11.62], [3.66, 10.96, 11.62], [2.74, 15.41, 13.2], [0.92, 12.86, 13.2], [2.75, 10.29, 13.2], [0.92, 18.0, 13.2], [2.78, 13.45, 13.2], [0.91, 10.91, 13.2], [2.7, 18.62, 13.2], [0.92, 16.1, 13.2], [5.48, 20.55, 14.78], [3.65, 17.99, 14.78], [0.01, 15.43, 14.78], [3.65, 12.86, 14.78], [0.04, 18.59, 14.78], [3.65, 16.05, 14.78], [5.44, 13.48, 14.78], [3.66, 10.96, 14.78], [2.74, 15.41, 16.36], [0.92, 12.86, 16.36], [2.75, 10.29, 16.36], [0.92, 18.0, 16.36], [2.78, 13.45, 16.36], [0.91, 10.91, 16.36], [2.7, 18.62, 16.36], [0.92, 16.1, 16.36], [5.48, 20.55, 17.94], [3.65, 17.99, 17.94], [0.01, 15.43, 17.94], [3.65, 12.86, 17.94], [0.04, 18.59, 17.94], [3.65, 16.05, 17.94], [5.44, 13.48, 17.94], [3.66, 10.96, 17.94], [2.75, 15.41, 19.54], [0.9, 12.86, 19.54], [2.75, 10.3, 19.53], [0.93, 18.0, 19.5], [2.77, 13.45, 19.53], [0.92, 10.92, 19.52], [2.72, 18.61, 19.52], [0.93, 16.1, 19.51], [0.02, 0.02, 21.08], [3.69, 18.0, 21.11], [0.01, 15.4, 21.05], [3.62, 12.86, 21.13], [0.07, 18.61, 21.05], [3.65, 16.04, 21.15], [5.42, 13.46, 21.13], [3.65, 10.96, 21.1], [2.72, 15.41, 22.78], [0.84, 12.85, 22.81], [2.77, 10.31, 22.74], [0.96, 18.0, 22.62], [2.7, 13.46, 22.71], [0.95, 10.91, 22.73], [2.73, 18.63, 22.68], [0.94, 16.11, 22.63], [5.34, 20.38, 24.01], [3.77, 18.0, 24.19], [5.26, 15.37, 23.91], [3.62, 12.78, 24.21], [0.07, 18.56, 24.09], [3.61, 16.12, 24.41], [5.3, 13.58, 24.29], [3.79, 10.97, 24.22], [1.35, 2.67, 44.37], [2.96, 5.89, 44.2], [0.4, 5.99, 44.31], [4.35, 10.48, 43.77], [1.61, 10.17, 43.25], [1.65, 6.09, 43.45], [4.53, 3.96, 43.43], [1.57, 1.67, 43.25], [4.39, 7.82, 43.17], [1.68, 7.58, 42.9], [0.38, 1.8, 42.24], [2.89, 1.94, 42.47], [1.55, 5.15, 42.23], [4.38, 6.31, 41.08], [0.17, 9.4, 41.08], [3.13, 9.38, 41.06], [4.39, 3.85, 40.6], [1.67, 3.41, 40.3], [4.39, 9.56, 40.19], [1.65, 7.39, 40.09], [4.39, 5.26, 39.96], [4.4, 1.17, 39.88], [4.4, 11.0, 39.61], [3.14, 5.42, 39.07], [0.17, 5.42, 39.07], [4.39, 8.55, 39.04], [1.66, 9.76, 37.88], [0.17, 2.61, 37.85], [3.14, 2.62, 37.85], [1.66, 7.32, 37.29], [4.4, 6.91, 36.98], [4.4, 2.8, 36.97], [4.4, 10.92, 36.84], [1.66, 8.76, 36.72], [1.66, 4.65, 36.71], [4.4, 4.24, 36.39], [0.41, 8.94, 35.84], [2.91, 8.94, 35.84], [4.39, 1.8, 35.81], [1.66, 3.01, 34.65], [2.91, 6.14, 34.62], [0.41, 6.14, 34.62], [4.4, 10.84, 34.06], [1.66, 10.43, 33.75], [1.66, 6.32, 33.74], [4.4, 4.16, 33.61], [1.66, 2.01, 33.49], [4.4, 8.17, 33.48], [1.66, 7.76, 33.16], [0.41, 2.19, 32.61], [2.91, 2.19, 32.61], [1.66, 5.32, 32.58], [4.4, 6.53, 31.42], [0.17, 9.66, 31.39], [3.14, 9.66, 31.39], [4.39, 4.06, 30.83], [1.67, 3.67, 30.53], [4.4, 9.84, 30.51], [1.62, 7.65, 30.4], [4.39, 5.51, 30.28], [4.4, 1.35, 30.17], [1.65, 0.92, 29.81], [3.13, 5.72, 29.42], [0.18, 5.68, 29.41], [4.5, 8.82, 29.38], [2.08, 9.54, 28.03], [5.45, 2.48, 27.51], [3.11, 3.01, 28.29], [1.24, 7.45, 26.99], [4.25, 7.17, 27.46], [4.18, 3.26, 27.21], [1.97, 0.83, 26.93], [1.69, 8.9, 26.68], [1.61, 4.8, 26.38], [4.48, 4.73, 26.97], [0.7, 9.87, 26.02], [2.96, 8.73, 25.79], [3.38, 2.83, 25.91], [4.09, 12.94, 44.37], [0.22, 16.16, 44.2], [3.14, 16.27, 44.31], [1.61, 0.2, 43.77], [4.35, 20.44, 43.25], [4.39, 16.37, 43.45], [1.79, 14.23, 43.43], [4.31, 11.95, 43.25], [1.65, 18.09, 43.17], [4.42, 17.85, 42.9], [3.12, 12.08, 42.24], [0.15, 12.21, 42.47], [4.29, 15.42, 42.23], [1.64, 16.59, 41.08], [2.91, 19.67, 41.08], [0.39, 19.66, 41.06], [1.66, 14.12, 40.6], [4.4, 13.68, 40.3], [1.65, 19.84, 40.19], [4.39, 17.66, 40.09], [1.66, 15.54, 39.96], [1.66, 11.44, 39.88], [1.66, 0.72, 39.61], [0.41, 15.69, 39.07], [2.91, 15.69, 39.07], [1.66, 18.82, 39.04], [4.4, 20.03, 37.88], [2.91, 12.89, 37.85], [0.41, 12.89, 37.85], [4.4, 17.59, 37.29], [1.66, 17.18, 36.98], [1.66, 13.07, 36.97], [1.66, 0.64, 36.84], [4.4, 19.03, 36.72], [4.4, 14.92, 36.71], [1.66, 14.51, 36.39], [3.15, 19.22, 35.84], [0.17, 19.22, 35.84], [1.66, 12.07, 35.81], [4.4, 13.28, 34.65], [0.17, 16.41, 34.62], [3.14, 16.41, 34.62], [1.66, 0.57, 34.06], [4.4, 0.16, 33.75], [4.4, 16.6, 33.74], [1.66, 14.44, 33.61], [4.4, 12.28, 33.49], [1.66, 18.45, 33.48], [4.4, 18.04, 33.16], [3.15, 12.47, 32.61], [0.17, 12.47, 32.61], [4.39, 15.59, 32.58], [1.66, 16.8, 31.42], [2.91, 19.93, 31.39], [0.41, 19.94, 31.39], [1.67, 14.33, 30.85], [4.37, 13.95, 30.6], [1.65, 20.07, 30.49], [4.41, 17.91, 30.42], [1.66, 15.78, 30.28], [1.65, 11.66, 30.14], [4.39, 11.26, 29.89], [0.39, 15.89, 29.4], [2.91, 15.96, 29.4], [1.58, 18.97, 29.42], [3.89, 20.07, 28.18], [2.92, 13.21, 28.21], [0.59, 12.78, 27.48], [4.55, 17.71, 27.61], [1.7, 17.47, 27.31], [1.89, 13.46, 27.06], [4.14, 11.01, 27.07], [4.4, 19.15, 27.06], [4.48, 15.08, 27.02], [1.66, 14.95, 26.83], [3.31, 19.03, 25.94], [0.25, 19.66, 26.54], [2.64, 12.93, 25.8]], "relaxed_positions_A": [[2.54, 5.03, 7.08], [1.08, 2.45, 7.1], [2.56, 20.45, 7.09], [1.09, 7.61, 7.12], [2.76, 3.22, 6.94], [0.88, 0.65, 6.83], [2.71, 8.36, 6.89], [0.9, 5.85, 6.88], [5.45, 10.28, 8.4], [3.67, 7.72, 8.41], [5.46, 5.15, 8.4], [3.66, 2.59, 8.44], [0.04, 8.32, 8.47], [3.65, 5.78, 8.45], [5.44, 3.2, 8.45], [3.65, 0.69, 8.44], [2.73, 5.14, 10.05], [0.92, 2.58, 10.06], [2.74, 0.01, 10.06], [0.92, 7.72, 10.06], [2.78, 3.17, 10.04], [0.9, 0.63, 10.02], [2.71, 8.34, 10.04], [0.91, 5.81, 10.03], [5.48, 10.27, 11.62], [3.65, 7.72, 11.62], [0.01, 5.16, 11.62], [3.65, 2.59, 11.62], [0.04, 8.31, 11.62], [3.65, 5.77, 11.62], [5.44, 3.21, 11.62], [3.66, 0.69, 11.62], [2.74, 5.14, 13.2], [0.91, 2.58, 13.2], [2.75, 0.02, 13.2], [0.92, 7.72, 13.2], [2.78, 3.17, 13.2], [0.91, 0.64, 13.2], [2.7, 8.34, 13.2], [0.92, 5.83, 13.2], [5.48, 10.27, 14.78], [3.65, 7.72, 14.78], [0.01, 5.16, 14.78], [3.65, 2.59, 14.78], [0.04, 8.31, 14.78], [3.65, 5.77, 14.78], [5.44, 3.21, 14.78], [3.66, 0.69, 14.78], [2.74, 5.14, 16.36], [0.91, 2.58, 16.36], [2.75, 0.02, 16.36], [0.92, 7.72, 16.36], [2.78, 3.17, 16.36], [0.91, 0.64, 16.36], [2.7, 8.34, 16.36], [0.92, 5.83, 16.36], [5.48, 10.27, 17.94], [3.65, 7.72, 17.94], [0.01, 5.16, 17.94], [3.65, 2.59, 17.94], [0.04, 8.31, 17.94], [3.65, 5.77, 17.94], [5.44, 3.21, 17.94], [3.66, 0.69, 17.94], [2.73, 5.14, 19.52], [0.93, 2.58, 19.51], [2.76, 0.01, 19.53], [0.91, 7.74, 19.5], [2.79, 3.18, 19.53], [0.93, 0.64, 19.52], [2.69, 8.35, 19.5], [0.92, 5.83, 19.5], [0.0, 10.29, 21.12], [3.62, 7.74, 21.08], [5.44, 5.13, 21.02], [3.69, 2.58, 21.1], [5.47, 8.33, 21.04], [3.61, 5.78, 21.12], [5.48, 3.19, 21.1], [3.68, 0.68, 21.09], [2.64, 5.14, 22.7], [0.99, 2.62, 22.73], [2.78, 0.04, 22.72], [0.83, 7.71, 22.62], [2.86, 3.19, 22.72], [0.96, 0.67, 22.72], [2.6, 8.36, 22.63], [0.85, 5.82, 22.61], [5.41, 10.03, 24.14], [3.56, 7.7, 24.12], [5.11, 5.13, 23.9], [3.91, 2.53, 24.19], [5.36, 8.16, 24.1], [3.42, 5.81, 24.36], [0.1, 3.36, 24.26], [3.74, 0.73, 24.21], [2.54, 15.3, 7.08], [1.08, 12.72, 7.1], [2.56, 10.17, 7.09], [1.09, 17.89, 7.12], [2.76, 13.49, 6.94], [0.88, 10.92, 6.83], [2.71, 18.64, 6.89], [0.9, 16.13, 6.88], [5.45, 0.0, 8.4], [3.67, 17.99, 8.41], [5.46, 15.43, 8.4], [3.67, 12.86, 8.44], [0.04, 18.6, 8.47], [3.65, 16.06, 8.45], [5.44, 13.48, 8.45], [3.65, 10.96, 8.44], [2.73, 15.41, 10.05], [0.92, 12.86, 10.06], [2.74, 10.29, 10.06], [0.92, 17.99, 10.06], [2.78, 13.45, 10.04], [0.9, 10.91, 10.02], [2.71, 18.61, 10.04], [0.91, 16.09, 10.03], [5.48, 20.55, 11.62], [3.65, 17.99, 11.62], [0.01, 15.43, 11.62], [3.65, 12.86, 11.62], [0.04, 18.59, 11.62], [3.65, 16.05, 11.62], [5.44, 13.48, 11.62], [3.66, 10.96, 11.62], [2.74, 15.41, 13.2], [0.92, 12.86, 13.2], [2.75, 10.29, 13.2], [0.92, 18.0, 13.2], [2.78, 13.45, 13.2], [0.91, 10.91, 13.2], [2.7, 18.62, 13.2], [0.92, 16.1, 13.2], [5.48, 20.55, 14.78], [3.65, 17.99, 14.78], [0.01, 15.43, 14.78], [3.65, 12.86, 14.78], [0.04, 18.59, 14.78], [3.65, 16.05, 14.78], [5.44, 13.48, 14.78], [3.66, 10.96, 14.78], [2.74, 15.41, 16.36], [0.92, 12.86, 16.36], [2.75, 10.29, 16.36], [0.92, 18.0, 16.36], [2.78, 13.45, 16.36], [0.91, 10.91, 16.36], [2.7, 18.62, 16.36], [0.92, 16.1, 16.36], [5.48, 20.55, 17.94], [3.65, 17.99, 17.94], [0.01, 15.43, 17.94], [3.65, 12.86, 17.94], [0.04, 18.59, 17.94], [3.65, 16.05, 17.94], [5.44, 13.48, 17.94], [3.66, 10.96, 17.94], [2.75, 15.41, 19.54], [0.9, 12.85, 19.54], [2.75, 10.3, 19.53], [0.93, 18.0, 19.5], [2.77, 13.45, 19.53], [0.91, 10.91, 19.53], [2.72, 18.61, 19.53], [0.93, 16.1, 19.51], [0.02, 0.01, 21.09], [3.69, 17.99, 21.1], [0.01, 15.4, 21.05], [3.62, 12.85, 21.13], [0.07, 18.6, 21.06], [3.65, 16.04, 21.15], [5.42, 13.46, 21.13], [3.65, 10.96, 21.11], [2.72, 15.4, 22.78], [0.84, 12.83, 22.81], [2.77, 10.31, 22.75], [0.96, 17.99, 22.63], [2.69, 13.45, 22.71], [0.94, 10.9, 22.74], [2.73, 18.63, 22.68], [0.94, 16.1, 22.63], [5.33, 20.36, 24.05], [3.76, 17.98, 24.18], [5.27, 15.36, 23.91], [3.62, 12.77, 24.21], [0.06, 18.53, 24.1], [3.61, 16.11, 24.41], [5.3, 13.57, 24.3], [3.79, 10.96, 24.23], [1.34, 2.68, 44.34], [2.95, 5.9, 44.18], [0.4, 6.0, 44.29], [4.34, 10.49, 43.75], [1.61, 10.18, 43.23], [1.64, 6.1, 43.42], [4.52, 3.97, 43.41], [1.56, 1.69, 43.23], [4.38, 7.83, 43.15], [1.67, 7.59, 42.88], [0.37, 1.82, 42.22], [2.88, 1.95, 42.45], [1.54, 5.16, 42.21], [4.37, 6.33, 41.05], [0.16, 9.41, 41.06], [3.12, 9.39, 41.04], [4.39, 3.86, 40.58], [1.66, 3.42, 40.28], [4.38, 9.58, 40.17], [1.64, 7.4, 40.07], [4.39, 5.27, 39.94], [4.39, 1.18, 39.86], [4.39, 11.01, 39.58], [3.14, 5.43, 39.05], [0.16, 5.43, 39.05], [4.39, 8.56, 39.02], [1.65, 9.77, 37.86], [0.16, 2.63, 37.83], [3.14, 2.63, 37.83], [1.65, 7.33, 37.27], [4.39, 6.92, 36.96], [4.39, 2.81, 36.95], [4.39, 10.93, 36.82], [1.65, 8.77, 36.7], [1.65, 4.66, 36.69], [4.39, 4.25, 36.37], [0.4, 8.95, 35.82], [2.9, 8.95, 35.82], [4.39, 1.81, 35.79], [1.65, 3.02, 34.63], [2.9, 6.15, 34.6], [0.4, 6.15, 34.6], [4.39, 10.85, 34.04], [1.65, 10.44, 33.73], [1.65, 6.33, 33.72], [4.39, 4.18, 33.59], [1.65, 2.02, 33.47], [4.39, 8.18, 33.46], [1.65, 7.77, 33.14], [0.4, 2.2, 32.59], [2.9, 2.2, 32.59], [1.65, 5.33, 32.56], [4.39, 6.54, 31.4], [0.16, 9.67, 31.37], [3.14, 9.68, 31.37], [4.38, 4.07, 30.83], [1.66, 3.67, 30.48], [4.4, 9.85, 30.49], [1.62, 7.66, 30.36], [4.39, 5.52, 30.26], [4.39, 1.36, 30.13], [1.64, 0.92, 29.78], [3.13, 5.73, 29.39], [0.19, 5.68, 29.4], [4.49, 8.82, 29.36], [2.09, 9.63, 28.06], [5.47, 2.49, 27.52], [3.13, 3.02, 28.27], [1.29, 7.48, 27.12], [4.28, 7.19, 27.42], [4.2, 3.27, 27.2], [1.99, 0.85, 26.84], [1.7, 8.92, 26.74], [1.65, 4.84, 26.44], [4.52, 4.74, 26.99], [0.66, 9.83, 26.06], [2.94, 8.75, 25.82], [3.4, 2.87, 25.9], [4.08, 12.95, 44.34], [0.22, 16.17, 44.18], [3.13, 16.28, 44.29], [1.61, 0.21, 43.75], [4.34, 20.45, 43.23], [4.38, 16.38, 43.42], [1.79, 14.24, 43.41], [4.3, 11.96, 43.23], [1.64, 18.1, 43.15], [4.41, 17.86, 42.88], [3.11, 12.09, 42.22], [0.14, 12.22, 42.45], [4.28, 15.43, 42.21], [1.64, 16.6, 41.05], [2.9, 19.68, 41.06], [0.38, 19.67, 41.04], [1.65, 14.13, 40.58], [4.4, 13.69, 40.28], [1.64, 19.85, 40.17], [4.38, 17.67, 40.07], [1.65, 15.55, 39.94], [1.65, 11.45, 39.86], [1.65, 0.74, 39.58], [0.4, 15.71, 39.05], [2.9, 15.71, 39.05], [1.65, 18.83, 39.02], [4.39, 20.04, 37.86], [2.9, 12.9, 37.83], [0.4, 12.9, 37.83], [4.39, 17.6, 37.27], [1.65, 17.2, 36.96], [1.65, 13.09, 36.95], [1.65, 0.65, 36.82], [4.39, 19.04, 36.7], [4.39, 14.93, 36.69], [1.65, 14.52, 36.37], [3.14, 19.23, 35.82], [0.16, 19.23, 35.82], [1.65, 12.08, 35.79], [4.39, 13.29, 34.63], [0.16, 16.42, 34.6], [3.14, 16.43, 34.6], [1.65, 0.58, 34.04], [4.39, 0.17, 33.73], [4.39, 16.61, 33.72], [1.65, 14.45, 33.59], [4.39, 12.29, 33.47], [1.65, 18.46, 33.46], [4.39, 18.05, 33.14], [3.14, 12.48, 32.59], [0.16, 12.48, 32.59], [4.39, 15.6, 32.56], [1.65, 16.82, 31.4], [2.9, 19.95, 31.37], [0.4, 19.95, 31.37], [1.66, 14.34, 30.84], [4.36, 13.95, 30.56], [1.64, 20.07, 30.47], [4.4, 17.93, 30.38], [1.65, 15.78, 30.26], [1.64, 11.66, 30.08], [4.39, 11.27, 29.86], [0.38, 15.9, 29.39], [2.91, 15.97, 29.38], [1.57, 18.96, 29.42], [3.87, 20.07, 28.18], [2.92, 13.23, 28.2], [0.59, 12.79, 27.49], [4.55, 17.73, 27.6], [1.68, 17.49, 27.28], [1.88, 13.48, 27.06], [4.14, 11.04, 27.04], [4.39, 19.17, 27.05], [4.46, 15.1, 26.98], [1.64, 14.96, 26.82], [3.29, 19.04, 25.94], [0.23, 19.7, 26.53], [2.62, 12.95, 25.79]], "largest_force_eV_per_A": 0.026}, "notes_on_the_results": {"warnings": ["In the slab of Ba₃P₂O₈, the elements' potentials have shifted from the bulk's by amounts that differ by 0.28 eV, and their mean places its edges.", "The joined cell has rearranged, moving an atom of O in Ba₃P₂O₈ by 1.3 Å, and another search could end elsewhere."]}, "run_times": ["structure search with the learned potential PET-MAD and D3 (348 atoms): 938 s on 16 vCPUs (Intel Xeon).", "r²SCAN+rVV10 potentials and edges of a bulk crystal in our DFT code, 2 runs (8 to 13 atoms): 5 to 8 s each on 16 vCPUs (AMD EPYC, Intel Xeon).", "HSE06 band edges of a bulk crystal in our DFT code, 2 runs (8 to 13 atoms): 14 to 21 s each on 16 vCPUs (Intel Xeon).", "r²SCAN+rVV10 relaxation of a slab in our DFT code (348 atoms): 1,209 s on 60 vCPUs (AMD EPYC).", "r²SCAN+rVV10 single point of a slab in our DFT code (348 atoms): 292 s on 60 vCPUs (AMD EPYC).", "r²SCAN+rVV10 relaxation of a slab in our DFT code, 2 runs (156 to 192 atoms): 242 to 279 s each on 16 vCPUs (AMD EPYC).", "r²SCAN+rVV10 single point of a slab in our DFT code, 2 runs (156 to 192 atoms): 111 to 169 s each on 16 vCPUs (AMD EPYC, Intel Xeon)."]}